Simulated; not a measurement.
{"series": "Pairs of an interstitial O with a defect between the sites in monoclinic HfO2, at the charge +1", "what_changes": "the partner", "about": "These values are gathered from the members' own records, and the series may have further members that aren't given here. A pair of members is compared in the methods that have both. The methods disagree on it if two put it in opposite orders, each by more than any stated margin, and it's otherwise too close to tell if one is within that margin. Signs are counted likewise. A percentage is null where the mean size is within the margin. Agreement between methods doesn't show that they're right.", "quantities": [{"quantity": "the relaxation volume with the Fermi level tied to the conduction band's edge, in Å³", "methods_and_checks": ["Plane-wave PAW DFT, from supercells' stresses, with each method on its own lattice. Against measurements, and as a share of their mean size, HSE06 missed the volumes of 12 dopants in Si, Ge, GaAs and diamond by 20% on average, the pressure shifts of 16 levels in Si, Ge, GaAs and InP by 19%, and the traceless dipoles of 6 defects in Si and diamond by 26%, with every clear sign right. Most of those levels' shifts are largely the band's own. No other host was checked, and so no oxide or nitride."], "members": [{"member": "an interstitial H", "HSE06": 3.6, "DD-r²SCAN": 3.8, "r²SCAN": 3.8}, {"member": "an interstitial O", "HSE06": 8.8, "DD-r²SCAN": 10.4, "r²SCAN": 10.1}], "agreement": {"margin": 0.7, "all methods": {"on_each_member's_sign": {"agree": 2, "disagree": 0}, "on_each_pair's_order": {"agree": 1, "disagree": 0}}, "DD-r²SCAN against HSE06": {"on_each_member's_sign": {"agree": 2, "disagree": 0}, "on_each_pair's_order": {"agree": 1, "disagree": 0}, "mean_difference": 0.9, "mean_absolute_difference_as_percent_of_the_mean_size": 14.5, "mean_absolute_difference_in_changes_between_members_as_percent_of_their_mean_size": 26.9}, "r²SCAN against HSE06": {"on_each_member's_sign": {"agree": 2, "disagree": 0}, "on_each_pair's_order": {"agree": 1, "disagree": 0}, "mean_difference": 0.75, "mean_absolute_difference_as_percent_of_the_mean_size": 12.1, "mean_absolute_difference_in_changes_between_members_as_percent_of_their_mean_size": 21.2}}}]}